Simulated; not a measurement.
{"formula": "Lu3PO3", "space_group": "C2/m", "property": "Bader charges", "method": {"name": "r²SCAN, with Bader's analysis of the density", "program": "our DFT code", "known_error": "In our tests on over 100 crystals, our DFT code's and VASP's mean charges of an element differed by 0.01 e in the median, and by about 0.3 e at most, in perchlorates, where our DFT code's match a calculation with all the electrons."}, "notes": ["Sites are numbered by element in the order of the structure's list, and are given only where an element's atoms differ by 0.05 e or more.", "A Bader charge is not an oxidation state: in a salt it's usually smaller, and in an alloy it also counts how the atoms share the space.", "Our own script averages the atoms' charges, and gives any maximum of the density on a bond between two like atoms of a non-metal or metalloid to those atoms.", "The remaining notes are on the crystal's structure and ground state.", "The gap in r²SCAN is typically 20 to 30% too narrow, by our tests."], "structure": {"cell": {"a": 12.49, "b": 3.599, "c": 11.309, "beta": 118.66}, "sites": [["Lu", "4i", 0.112, 0, 0.4418], ["Lu", "4i", 0.1253, 0, 0.8895], ["Lu", "4i", 0.3278, 0, 0.7849], ["P", "4i", 0.3828, 0, 0.3162], ["O", "4i", 0.0676, 0, 0.1981], ["O", "4i", 0.3102, 0, 0.589], ["O", "4i", 0.3361, 0, 0.9853]], "relaxed_in": "r²SCAN", "starting_structure": "a guess, made by putting other elements into a known structure and scaling its cell"}, "values": {"mean_charges_e": {"Lu": 2.07, "P": -1.89, "O": -1.44}, "charges_of_unlike_sites_e": {"O1": -1.44, "O2": -1.41, "O3": -1.47}, "mean_basin_volumes_Å3": {"Lu": 13.0, "P": 30.4, "O": 14.1}}, "ground_state": {"method": "r²SCAN", "program": "our DFT code", "energy_above_hull_meV_per_atom": 110, "magnetic_order": "none"}, "run_times": {"this_property": ["Our DFT code, r²SCAN single point with Bader charges (14 atoms, 225 k-points): 12 s on 16 vCPUs (AMD EPYC)."]}}